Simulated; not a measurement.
{"series": "Adsorption of NHx on α-cristobalite SiO₂(101) with 4.9 NH₂ per nm²", "what_changes": "the number of H", "about": "These values are gathered from the members' own records, and the series may have further members that aren't given here. A pair of members is compared in the methods that have both. The methods disagree on it if two put it in opposite orders, each by more than any stated margin, and it's otherwise too close to tell if one is within that margin. Signs are counted likewise. A percentage is null where the mean size is within the margin. Agreement between methods doesn't show that they're right.", "quantities": [{"quantity": "adsorption energy, in eV", "methods_and_checks": ["Plane-wave PAW DFT, with one adsorbate in a periodic slab's cell. A learned potential proposed the poses, r²SCAN+rVV10 relaxed the best, and the other functionals took its lowest structure, which they relaxed again on metals and left as it was elsewhere, so another form may be lower in them. Each value is for the lowest structure found in which the adsorbate stays whole, counted from the clean slab and the free adsorbate, and is negative for binding. A member that reacted in every start, or in effect in its lowest structure, is missing. Reactions weren't searched for and no barrier was calculated, so a member with no remark on a lower product may be only metastable too. Members can also differ in their cell, as each one's coverage shows, and unlike surfaces in their slab's thickness and in how fully they're ended."], "members": [{"member": "N", "note": "0.6 per nm²; N bonded to the surface's N at 1.43 Å, hydrogen-bonded; counted from a metastable form of the clean slab; the search also met a lower product of a reaction, at -2.42 eV in r²SCAN+rVV10; its class is unchecked against measurements", "r²SCAN+rVV10": -0.32, "rev-vdW-DF2": -0.64, "RPBE-D3": -0.5, "HSE06-D3": -0.39, "ωB97M-V": -0.18}, {"member": "NH2", "note": "0.6 per nm²; hydrogen-bonded; counted from a metastable form of the clean slab; its class is unchecked against measurements", "r²SCAN+rVV10": -0.43, "rev-vdW-DF2": -0.38, "RPBE-D3": -0.4, "HSE06-D3": -0.41, "ωB97M-V": -0.42}, {"member": "NH3", "note": "0.6 per nm²; hydrogen-bonded; counted from a metastable form of the clean slab; its class is unchecked against measurements", "r²SCAN+rVV10": -0.42, "rev-vdW-DF2": -0.38, "RPBE-D3": -0.41, "HSE06-D3": -0.41, "ωB97M-V": -0.41}], "agreement": {"margin": 0.05, "all methods": {"on_each_member's_sign": {"agree": 3, "disagree": 0}, "on_each_pair's_order": {"agree": 0, "disagree": 2, "too_close_to_tell": 1}}, "rev-vdW-DF2 against r²SCAN+rVV10": {"on_each_member's_sign": {"agree": 3, "disagree": 0}, "on_each_pair's_order": {"agree": 0, "disagree": 2, "too_close_to_tell": 1}, "mean_difference": -0.0767, "mean_absolute_difference_as_percent_of_the_mean_size": 35.0, "mean_absolute_difference_in_changes_between_members_as_percent_of_their_mean_size": 336.4}, "RPBE-D3 against r²SCAN+rVV10": {"on_each_member's_sign": {"agree": 3, "disagree": 0}, "on_each_pair's_order": {"agree": 0, "disagree": 2, "too_close_to_tell": 1}, "mean_difference": -0.0467, "mean_absolute_difference_as_percent_of_the_mean_size": 18.8, "mean_absolute_difference_in_changes_between_members_as_percent_of_their_mean_size": 190.9}, "HSE06-D3 against r²SCAN+rVV10": {"on_each_member's_sign": {"agree": 3, "disagree": 0}, "on_each_pair's_order": {"agree": 0, "disagree": 0, "too_close_to_tell": 3}, "mean_difference": -0.0133, "mean_absolute_difference_as_percent_of_the_mean_size": 8.5, "mean_absolute_difference_in_changes_between_members_as_percent_of_their_mean_size": 81.8}, "ωB97M-V against r²SCAN+rVV10": {"on_each_member's_sign": {"agree": 3, "disagree": 0}, "on_each_pair's_order": {"agree": 2, "disagree": 0, "too_close_to_tell": 1}, "mean_difference": 0.0533, "mean_absolute_difference_as_percent_of_the_mean_size": 13.7, "mean_absolute_difference_in_changes_between_members_as_percent_of_their_mean_size": 118.2}}}]}